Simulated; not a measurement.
{"series": "NH₂ replaced by Br, on β-Si₃N₄(0001) with 6.0 NH₂ and 6.0 NH per nm²", "what_changes": "the coverage", "about": "These values are gathered from the members' own records, and the series may have further members that aren't given here. A pair of members is compared in the methods that have both. The methods disagree on it if two put it in opposite orders, each by more than any stated margin, and it's otherwise too close to tell if one is within that margin. Signs are counted likewise. A percentage is null where the mean size is within the margin. Agreement between methods doesn't show that they're right.", "quantities": [{"quantity": "the mean energy of NH₂(surface) + HBr(g) → Br(surface) + NH₃(g), in eV", "methods_and_checks": ["r²SCAN+rVV10, on the lowest structures that a search on learned potentials and DFT's relaxations found. A mean or a change counts from the starting surface. RPBE, rev-vdW-DF2 and HSE06 are single points on the r²SCAN+rVV10 structures and lattice, and of those only rev-vdW-DF2 has dispersion. The cell keeps the untreated lattice, so a modified layer can be strained. Energies have no zero-point, thermal or spin–orbit terms, and none is a barrier. These values haven't been checked against measurements."], "members": [{"member": "0.7 per nm², or 1/3 for each (1×1) cell of the unreconstructed face", "note": "The added atoms lie on the surface, and break none of its back bonds.", "r²SCAN+rVV10": -0.42, "RPBE": -0.41, "rev-vdW-DF2": -0.39, "HSE06": -0.37}, {"member": "2.0 per nm², or 1 for each (1×1) cell of the unreconstructed face", "note": "The added atoms lie on the surface, and break none of its back bonds.", "r²SCAN+rVV10": -0.44, "RPBE": -0.42, "rev-vdW-DF2": -0.41, "HSE06": -0.39}, {"member": "4.0 per nm², or 2 for each (1×1) cell of the unreconstructed face", "note": "The added atoms lie on the surface, and break none of its back bonds.", "r²SCAN+rVV10": -0.36, "RPBE": -0.33, "rev-vdW-DF2": -0.34, "HSE06": -0.31}, {"member": "6.0 per nm², or 3 for each (1×1) cell of the unreconstructed face", "note": "The added atoms lie on the surface, and break none of its back bonds.", "r²SCAN+rVV10": -0.29, "RPBE": -0.26, "rev-vdW-DF2": -0.28, "HSE06": -0.24}], "agreement": {"margin": 0.03, "all methods": {"on_each_member's_sign": {"agree": 4, "disagree": 0}, "on_each_pair's_order": {"agree": 5, "disagree": 0, "too_close_to_tell": 1}}, "RPBE against r²SCAN+rVV10": {"on_each_member's_sign": {"agree": 4, "disagree": 0}, "on_each_pair's_order": {"agree": 5, "disagree": 0, "too_close_to_tell": 1}, "mean_difference": 0.0225, "mean_absolute_difference_as_percent_of_the_mean_size": 6.0, "mean_absolute_difference_in_changes_between_members_as_percent_of_their_mean_size": 13.7}, "rev-vdW-DF2 against r²SCAN+rVV10": {"on_each_member's_sign": {"agree": 4, "disagree": 0}, "on_each_pair's_order": {"agree": 5, "disagree": 0, "too_close_to_tell": 1}, "mean_difference": 0.0225, "mean_absolute_difference_as_percent_of_the_mean_size": 6.0, "mean_absolute_difference_in_changes_between_members_as_percent_of_their_mean_size": 13.7}, "HSE06 against r²SCAN+rVV10": {"on_each_member's_sign": {"agree": 4, "disagree": 0}, "on_each_pair's_order": {"agree": 5, "disagree": 0, "too_close_to_tell": 1}, "mean_difference": 0.05, "mean_absolute_difference_as_percent_of_the_mean_size": 13.2, "mean_absolute_difference_in_changes_between_members_as_percent_of_their_mean_size": 0.0}}}, {"quantity": "the rise of the vacuum level over the slab's inside, in eV", "methods_and_checks": ["r²SCAN+rVV10, on the lowest structures that a search on learned potentials and DFT's relaxations found. A mean or a change counts from the starting surface. RPBE, rev-vdW-DF2 and HSE06 are single points on the r²SCAN+rVV10 structures and lattice, and of those only rev-vdW-DF2 has dispersion. The cell keeps the untreated lattice, so a modified layer can be strained. Energies have no zero-point, thermal or spin–orbit terms, and none is a barrier. These values haven't been checked against measurements."], "members": [{"member": "0.7 per nm², or 1/3 for each (1×1) cell of the unreconstructed face", "r²SCAN+rVV10": 0.33, "RPBE": 0.32, "rev-vdW-DF2": 0.32, "HSE06": 0.34}, {"member": "2.0 per nm², or 1 for each (1×1) cell of the unreconstructed face", "r²SCAN+rVV10": 0.95, "RPBE": 0.92, "rev-vdW-DF2": 0.91, "HSE06": 0.96}, {"member": "4.0 per nm², or 2 for each (1×1) cell of the unreconstructed face", "r²SCAN+rVV10": 1.67, "RPBE": 1.61, "rev-vdW-DF2": 1.58, "HSE06": 1.68}, {"member": "6.0 per nm², or 3 for each (1×1) cell of the unreconstructed face", "r²SCAN+rVV10": 2.24, "RPBE": 2.15, "rev-vdW-DF2": 2.12, "HSE06": 2.25}], "agreement": {"margin": 0.03, "all methods": {"on_each_member's_sign": {"agree": 4, "disagree": 0}, "on_each_pair's_order": {"agree": 6, "disagree": 0}}, "RPBE against r²SCAN+rVV10": {"on_each_member's_sign": {"agree": 4, "disagree": 0}, "on_each_pair's_order": {"agree": 6, "disagree": 0}, "mean_difference": -0.0475, "mean_absolute_difference_as_percent_of_the_mean_size": 3.7, "mean_absolute_difference_in_changes_between_members_as_percent_of_their_mean_size": 4.2}, "rev-vdW-DF2 against r²SCAN+rVV10": {"on_each_member's_sign": {"agree": 4, "disagree": 0}, "on_each_pair's_order": {"agree": 6, "disagree": 0}, "mean_difference": -0.065, "mean_absolute_difference_as_percent_of_the_mean_size": 5.0, "mean_absolute_difference_in_changes_between_members_as_percent_of_their_mean_size": 5.9}, "HSE06 against r²SCAN+rVV10": {"on_each_member's_sign": {"agree": 4, "disagree": 0}, "on_each_pair's_order": {"agree": 6, "disagree": 0}, "mean_difference": 0.01, "mean_absolute_difference_as_percent_of_the_mean_size": 0.8, "mean_absolute_difference_in_changes_between_members_as_percent_of_their_mean_size": 0.0}}}]}